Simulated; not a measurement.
{"formula": "La2Pt9Al", "space_group": "Cmmm", "property": "orbital make-up of the electronic states", "method": {"name": "r²SCAN, with Löwdin's projections of the states", "program": "our DFT code", "known_error": "In our tests on 61 crystals, our DFT code and VASP agreed within 0.05 eV on a centre and 1 point on a share nine times in ten, but another choice of orbitals often changes a share by 10 to 60% of itself, and typically moves a centre by 0.1 eV, or by 0.3 for an early metal's d and 0.7 for a metal's p."}, "notes": ["Our DFT code projects the states on free atoms' orbitals, made orthogonal by Löwdin's method, and our own script averages over energy, so counts and shares are approximate.", "A shell's centre is the mean energy of the middle 80% of its filled states, over all its element's atoms, and its marks are the means around their 10% and 90% points. Its count includes its share of the bonds, so a formally empty shell has one too.", "Energies are from the Fermi level, and states are counted down to −12 eV, or −17 for La 5d and Al 3p. A shell may have gaps between its marks, so its centre is a mean and needn't be a level. Weight in a distant band can pull a mark far out, and the centre too.", "Densities of states are of both spins, and are converged to about 5%, except beside narrow peaks and in dips. Those at the Fermi level are averaged over about 0.1 eV, so beside a steep edge they take in its tail.", "The rest of the states lies in shells that aren't named, such as most elements' outer s, or in no orbital, as between the atoms. Most metals' empty p shells aren't projected on, so their neighbours' counts and shares take in part of that weight.", "The d shell of La is wide enough to take in part of the neighbours' states, so its weight in the filled states and at the Fermi level can be too high.", "The f shell of La is empty in the free atom, so its count is mixed in from other states, and its weight in the filled states and at the Fermi level depends much on the projection.", "These states are calculated without spin–orbit coupling, which would split Pt 5d."], "values": {"filled_shells": {"La 5d": {"electrons_per_atom": 2.0, "centre_eV": -3.33, "lower_mark_eV": -6.2, "upper_mark_eV": -0.8}, "La 4f": {"electrons_per_atom": 0.2, "centre_eV": -2.27, "lower_mark_eV": -5.0, "upper_mark_eV": -0.5}, "Pt 5d": {"electrons_per_atom": 9.0, "centre_eV": -3.31, "lower_mark_eV": -5.6, "upper_mark_eV": -1.1}, "Al 3p": {"electrons_per_atom": 2.2, "centre_eV": -4.16, "lower_mark_eV": -7.3, "upper_mark_eV": -0.9}}, "states_at_the_fermi_level_per_eV_per_atom": 0.48, "mean_states_per_eV_per_atom_in_ranges_from_the_fermi_level": {"−1.5 to 0 eV": 0.88, "−0.3 to 0 eV": 0.45, "0 to 0.3 eV": 0.51, "0 to 1.5 eV": 0.43}, "shares_at_the_fermi_level_percent": {"Pt 5d": 66, "La 5d": 10, "Al 3p": 5, "La 4f": 2, "the rest": 18}, "states_at_the_fermi_level_per_eV_per_atom_of_its_element": {"La 5d": 0.29, "La 4f": 0.049, "Pt 5d": 0.42, "Al 3p": 0.27}}, "structure": {"cell": {"a": 5.525, "b": 9.125, "c": 8.823}, "sites": [["La", "4k", 0, 0, 0.2363], ["Pt", "2b", 0.5, 0, 0], ["Pt", "4e", 0.25, 0.25, 0], ["Pt", "4f", 0.25, 0.25, 0.5], ["Pt", "8n", 0, 0.3376, 0.2555], ["Al", "2c", 0.5, 0, 0.5]], "relaxed_in": "r²SCAN", "starting_structure": "a guess, made by putting other elements into another crystal's structure, and relaxing or resizing it with learned potentials"}, "ground_state": {"method": "r²SCAN", "program": "our DFT code", "energy_above_hull_meV_per_atom": 0, "magnetic_order": "none"}, "notes_on_the_results": {"notes": ["Within 1.5 eV of the Fermi level the density of states, per eV and atom and averaged over about 0.1 eV, is highest (1.59) at the lower end of that range. Within 1.5 eV of the Fermi level it is lowest (0.20) at +0.60 eV."]}, "run_times": {"this_property": ["Our DFT code, r²SCAN single point with density of states (12 atoms, 256 k-points, 1,568-point k-mesh for the density of states): 36 s on 16 vCPUs (AMD EPYC)."]}}